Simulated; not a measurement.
{"series": "Thermal ALD from Ti(N(CH3)2)2Cl2 and Si2Cl6 and then H2", "what_changes": "the film or its face", "about": "These values are gathered from the members' own records, and the series may have further members that aren't given here. A pair of members is compared in the methods that have both. The methods disagree on it if two put it in opposite orders, each by more than any stated margin, and it's otherwise too close to tell if one is within that margin. Signs are counted likewise. A percentage is null where the mean size is within the margin. Agreement between methods doesn't show that they're right.", "quantities": [{"quantity": "the lowest temperature at which the precursor by itself goes on depositing its metal, or a carbide, nitride, oxide or phosphide of it, in K", "methods_and_checks": ["Our own mean-field simulations of thermal ALD on one face of the film, every 25 °C from 50 to 650 °C, with rate constants from plane-wave DFT: rev-vdW-DF2's structures and vibrations, and each functional's single points. Doses are 10 Pa of the precursor for 2 s and 100 Pa of each co-reactant for 10 s. optB88-vdW is close kin to rev-vdW-DF2, and RPBE has no dispersion, which can give a molecule a false barrier to landing. The model has only the film's own surface and buries free carbon only where a quantity says so, so it can miss the decomposition that ends a real window. It assumes that by-products never return, so that an uphill cycle can run, that a dose of Si or B limits itself, and that just one layer of a compound film can react in a cycle, and mixes freely. It also assumes that H and a co-reactant's own species don't crowd the precursor's, though in DFT's layers they do. Many windows rest on that, so a note gives rev-vdW-DF2's value with shared crowding where it differs. Each cycle has its own list of steps, whose choice can change a carbon-bearing precursor's growth hundreds of times, and decide whether there is any. A full layer can jam, since a step's products need their whole size in it, which can give a false lack of growth. Growth can be very sensitive to those sizes: making one residue 7% smaller cut one cycle's a hundredfold, and giving fragments that differ only in H their own sizes, in place of one, moved some onsets by over 200 K, in several functionals alike. Growth counts as the film's where it's near its composition, the precursor doesn't go on depositing with its residues, and no one foreign solid stays favoured, with over one atom a nm² of its foreign elements on the face, through all the doses (in unlimited growth, the precursor's) of the last cycle, or of most of the last ones where they swing. One usually is after some dose, so a real film may be impure. Growth doesn't count as self-limited where a longer dose of the precursor, or of a co-reactant with Al or Zn, was found to raise the deposit steeply, to several layers. All four functionals put every checked deposition from a halide, a carbonyl or RuO4 too far uphill, by about half of its enthalpy's mean size, so a lack of growth, or etching, may be false even where they agree. This model missed our pass mark against published processes (70% of each outcome right, and temperatures within 50 K, better than guessing their median and 75% in order). So did an earlier version, whose cases guided its changes. It ran at its own doses, on flat faces, and is fitted to no case, but wasn't built blind to any. Growth counted, self-limited or not, at any temperature that the paper tried, unless one foreign solid stayed favoured. The figures are rev-vdW-DF2's. Its new cases are too few for a pass. Of 6 processes that grew the metal, it grew it in 3, but all of those are just old cases with one more dose. In 6 that grew an oxide or a nitride, it grew no metal, but nothing else either. For 7 precursors, its temperatures of decomposition were a mean 219 K from the published ones (42% of the absolute temperature; +162 K with its sign), or 120 K (23%; +40 K) if their carbon can become graphite, against 85 K for guessing their median. Many of the published ones are only upper bounds, and one is disputed. On the old cases, which are no test of the changes, it grew the metal in 19 of the 24 that did (RPBE in 4, and rev-vdW-DF2 in 2 if every adsorbate crowds every other), and wrongly in 3 of the 11 that didn't. It was off by 78 K (16%; +58 K) in 18 lowest reported temperatures of growth, against 47 K for guessing, and by 267 K (50%; +255 K) in 8 of decomposition, or 126 K (24%; +37 K) with graphite, against 86 K. Temperatures outside 50 to 650 °C count as those ends, and without graphite 9 of the 15 precursors didn't decompose below 650 °C. Most of the processes that grew the metal burn the ligands of Ru, Rh or Ir, and none confirms the model's growth from a chloride, or of a silicide or an aluminide. The model also missed our pass mark on published processes for Co, Cu, Ni, Pt, W and four nitrides, with no silicide or aluminide among them. They were listed beforehand, but the model was then changed after runs on closely related cycles, and a few weren't calculated. In rev-vdW-DF2 it grew the metal in 13 of 15 that did (7 if every adsorbate crowds every other, and 4 in RPBE), though two of those were only a Cu precursor's own decomposition. The count stayed at 13 until more of nitrogen's steps were added, which made it 14, but that came after these results had been seen, so the gain is no test. It grew the metal in just 2 of 12 more that had been set aside as poorer tests. It grew a conducting nitride in 2 of 10 that did, and only from 450 °C. Of 28 that gave an oxide, another nitride or nothing, it wrongly grew the conductor in 11 (4 with that crowding), and nothing in 14. With O₂ or O₃ as the only co-reactant, all 12 processes of Co, Cu, Ni and W really gave oxides, but it gave the metal in 7. It was off by a mean 122 K (23% of the absolute temperature; +89 K with its sign) in 11 lowest reported temperatures of growth, most of all on the nitrides, against 79 K for guessing their median. In 11 temperatures of decomposition, many only bounds and none on Cu or Ni, it was off by 264 K (51%; +264 K), or 135 K (26%; +84 K) with graphite, against 66 K. Those figures count as 650 °C the 2 that didn't grow below that, and the 7 that didn't decompose (1 with graphite)."], "members": [{"member": "C49-TiSi₂(021)", "note": "No temperature can be given in RPBE. With shared crowding, 798 K. Any metal from the precursor by itself grows at this compound face's rates, though it would soon cover the face, so such growth may be false. The precursor's carbon has no sink in the model's main runs, so any that stays shuts the face, and limits the growth by assumption. A lack of deposition by the precursor alone, or a window's upper end, is therefore no sign that it's stable. In the other limit, if its carbon can also become graphite with no barrier, which may be too easy, the precursor alone first goes on depositing at 175 °C in rev-vdW-DF2. Only bare C atoms and chains become graphite, so any other fragments can jam the face, and delay that by over 100 K.", "rev-vdW-DF2": 548.0, "r²SCAN+rVV10": 598.0, "optB88-vdW": 548.0}, {"member": "C54-TiSi₂(111)", "note": "No temperature can be given in RPBE. Any metal from the precursor by itself grows at this compound face's rates, though it would soon cover the face, so such growth may be false. The precursor's carbon has no sink in the model's main runs, so any that stays shuts the face, and limits the growth by assumption. A lack of deposition by the precursor alone, or a window's upper end, is therefore no sign that it's stable. In the other limit, if its carbon can also become graphite with no barrier, which may be too easy, the precursor alone first goes on depositing at 225 °C in rev-vdW-DF2. Only bare C atoms and chains become graphite, so any other fragments can jam the face, and delay that by over 100 K. Near or below the simulated amounts of N*, DFT's layers rebuild the face or react, so their saturation is unsure, and a real face may go on reacting.", "rev-vdW-DF2": 523.0, "r²SCAN+rVV10": 573.0, "optB88-vdW": 548.0}, {"member": "C54-TiSi₂(131)", "note": "No temperature can be given in RPBE. With shared crowding, 823 K. Any metal from the precursor by itself grows at this compound face's rates, though it would soon cover the face, so such growth may be false. The precursor's carbon has no sink in the model's main runs, so any that stays shuts the face, and limits the growth by assumption. A lack of deposition by the precursor alone, or a window's upper end, is therefore no sign that it's stable. In the other limit, if its carbon can also become graphite with no barrier, which may be too easy, the precursor alone first goes on depositing at 500 °C in rev-vdW-DF2. Only bare C atoms and chains become graphite, so any other fragments can jam the face, and delay that by over 100 K.", "rev-vdW-DF2": 773.0, "r²SCAN+rVV10": 848.0, "optB88-vdW": 823.0}, {"member": "Ti₅Si₃(0001)", "note": "With shared crowding, 598 K. Any metal from the precursor by itself grows at this compound face's rates, though it would soon cover the face, so such growth may be false. The precursor's carbon has no sink in the model's main runs, so any that stays shuts the face, and limits the growth by assumption. A lack of deposition by the precursor alone, or a window's upper end, is therefore no sign that it's stable. In the other limit, if its carbon can also become graphite with no barrier, which may be too easy, the precursor alone first goes on depositing at 300 °C in rev-vdW-DF2. Only bare C atoms and chains become graphite, so any other fragments can jam the face, and delay that by over 100 K.", "rev-vdW-DF2": 573.0, "r²SCAN+rVV10": 623.0, "optB88-vdW": 598.0, "RPBE": 673.0}], "agreement": {"margin": 25.0, "all methods but RPBE": {"on_each_member's_sign": {"agree": 4, "disagree": 0}, "on_each_pair's_order": {"agree": 4, "disagree": 0, "too_close_to_tell": 2}}, "all methods": {"on_each_member's_sign": {"agree": 4, "disagree": 0}, "on_each_pair's_order": {"agree": 4, "disagree": 0, "too_close_to_tell": 2}}, "r²SCAN+rVV10 against rev-vdW-DF2": {"on_each_member's_sign": {"agree": 4, "disagree": 0}, "on_each_pair's_order": {"agree": 4, "disagree": 0, "too_close_to_tell": 2}, "mean_difference": 56.2, "mean_absolute_difference_as_percent_of_the_mean_size": 9.3, "mean_absolute_difference_in_changes_between_members_as_percent_of_their_mean_size": 9.7}, "optB88-vdW against rev-vdW-DF2": {"on_each_member's_sign": {"agree": 4, "disagree": 0}, "on_each_pair's_order": {"agree": 4, "disagree": 0, "too_close_to_tell": 2}, "mean_difference": 25.0, "mean_absolute_difference_as_percent_of_the_mean_size": 4.1, "mean_absolute_difference_in_changes_between_members_as_percent_of_their_mean_size": 19.4}}}, {"quantity": "the lowest temperature at which one dose of the precursor by itself leaves a C atom a nm² in broken ligands, in K", "methods_and_checks": ["Our own mean-field simulations of thermal ALD on one face of the film, every 25 °C from 50 to 650 °C, with rate constants from plane-wave DFT: rev-vdW-DF2's structures and vibrations, and each functional's single points. Doses are 10 Pa of the precursor for 2 s and 100 Pa of each co-reactant for 10 s. optB88-vdW is close kin to rev-vdW-DF2, and RPBE has no dispersion, which can give a molecule a false barrier to landing. The model has only the film's own surface and buries free carbon only where a quantity says so, so it can miss the decomposition that ends a real window. It assumes that by-products never return, so that an uphill cycle can run, that a dose of Si or B limits itself, and that just one layer of a compound film can react in a cycle, and mixes freely. It also assumes that H and a co-reactant's own species don't crowd the precursor's, though in DFT's layers they do. Many windows rest on that, so a note gives rev-vdW-DF2's value with shared crowding where it differs. Each cycle has its own list of steps, whose choice can change a carbon-bearing precursor's growth hundreds of times, and decide whether there is any. A full layer can jam, since a step's products need their whole size in it, which can give a false lack of growth. Growth can be very sensitive to those sizes: making one residue 7% smaller cut one cycle's a hundredfold, and giving fragments that differ only in H their own sizes, in place of one, moved some onsets by over 200 K, in several functionals alike. Growth counts as the film's where it's near its composition, the precursor doesn't go on depositing with its residues, and no one foreign solid stays favoured, with over one atom a nm² of its foreign elements on the face, through all the doses (in unlimited growth, the precursor's) of the last cycle, or of most of the last ones where they swing. One usually is after some dose, so a real film may be impure. Growth doesn't count as self-limited where a longer dose of the precursor, or of a co-reactant with Al or Zn, was found to raise the deposit steeply, to several layers. All four functionals put every checked deposition from a halide, a carbonyl or RuO4 too far uphill, by about half of its enthalpy's mean size, so a lack of growth, or etching, may be false even where they agree. This model missed our pass mark against published processes (70% of each outcome right, and temperatures within 50 K, better than guessing their median and 75% in order). So did an earlier version, whose cases guided its changes. It ran at its own doses, on flat faces, and is fitted to no case, but wasn't built blind to any. Growth counted, self-limited or not, at any temperature that the paper tried, unless one foreign solid stayed favoured. The figures are rev-vdW-DF2's. Its new cases are too few for a pass. Of 6 processes that grew the metal, it grew it in 3, but all of those are just old cases with one more dose. In 6 that grew an oxide or a nitride, it grew no metal, but nothing else either. For 7 precursors, its temperatures of decomposition were a mean 219 K from the published ones (42% of the absolute temperature; +162 K with its sign), or 120 K (23%; +40 K) if their carbon can become graphite, against 85 K for guessing their median. Many of the published ones are only upper bounds, and one is disputed. On the old cases, which are no test of the changes, it grew the metal in 19 of the 24 that did (RPBE in 4, and rev-vdW-DF2 in 2 if every adsorbate crowds every other), and wrongly in 3 of the 11 that didn't. It was off by 78 K (16%; +58 K) in 18 lowest reported temperatures of growth, against 47 K for guessing, and by 267 K (50%; +255 K) in 8 of decomposition, or 126 K (24%; +37 K) with graphite, against 86 K. Temperatures outside 50 to 650 °C count as those ends, and without graphite 9 of the 15 precursors didn't decompose below 650 °C. Most of the processes that grew the metal burn the ligands of Ru, Rh or Ir, and none confirms the model's growth from a chloride, or of a silicide or an aluminide. The model also missed our pass mark on published processes for Co, Cu, Ni, Pt, W and four nitrides, with no silicide or aluminide among them. They were listed beforehand, but the model was then changed after runs on closely related cycles, and a few weren't calculated. In rev-vdW-DF2 it grew the metal in 13 of 15 that did (7 if every adsorbate crowds every other, and 4 in RPBE), though two of those were only a Cu precursor's own decomposition. The count stayed at 13 until more of nitrogen's steps were added, which made it 14, but that came after these results had been seen, so the gain is no test. It grew the metal in just 2 of 12 more that had been set aside as poorer tests. It grew a conducting nitride in 2 of 10 that did, and only from 450 °C. Of 28 that gave an oxide, another nitride or nothing, it wrongly grew the conductor in 11 (4 with that crowding), and nothing in 14. With O₂ or O₃ as the only co-reactant, all 12 processes of Co, Cu, Ni and W really gave oxides, but it gave the metal in 7. It was off by a mean 122 K (23% of the absolute temperature; +89 K with its sign) in 11 lowest reported temperatures of growth, most of all on the nitrides, against 79 K for guessing their median. In 11 temperatures of decomposition, many only bounds and none on Cu or Ni, it was off by 264 K (51%; +264 K), or 135 K (26%; +84 K) with graphite, against 66 K. Those figures count as 650 °C the 2 that didn't grow below that, and the 7 that didn't decompose (1 with graphite)."], "members": [{"member": "C49-TiSi₂(021)", "note": "None up to 923 K in RPBE. Perhaps lower in rev-vdW-DF2, r²SCAN+rVV10 and optB88-vdW. Any metal from the precursor by itself grows at this compound face's rates, though it would soon cover the face, so such growth may be false. The precursor's carbon has no sink in the model's main runs, so any that stays shuts the face, and limits the growth by assumption. A lack of deposition by the precursor alone, or a window's upper end, is therefore no sign that it's stable. In the other limit, if its carbon can also become graphite with no barrier, which may be too easy, the precursor alone first goes on depositing at 175 °C in rev-vdW-DF2. Only bare C atoms and chains become graphite, so any other fragments can jam the face, and delay that by over 100 K.", "rev-vdW-DF2": 323.0, "r²SCAN+rVV10": 323.0, "optB88-vdW": 323.0}, {"member": "C54-TiSi₂(111)", "note": "None up to 923 K in RPBE. With shared crowding, 398 K. Any metal from the precursor by itself grows at this compound face's rates, though it would soon cover the face, so such growth may be false. The precursor's carbon has no sink in the model's main runs, so any that stays shuts the face, and limits the growth by assumption. A lack of deposition by the precursor alone, or a window's upper end, is therefore no sign that it's stable. In the other limit, if its carbon can also become graphite with no barrier, which may be too easy, the precursor alone first goes on depositing at 225 °C in rev-vdW-DF2. Only bare C atoms and chains become graphite, so any other fragments can jam the face, and delay that by over 100 K. Near or below the simulated amounts of N*, DFT's layers rebuild the face or react, so their saturation is unsure, and a real face may go on reacting.", "rev-vdW-DF2": 373.0, "r²SCAN+rVV10": 423.0, "optB88-vdW": 423.0}, {"member": "C54-TiSi₂(131)", "note": "Perhaps lower in rev-vdW-DF2, r²SCAN+rVV10, optB88-vdW and RPBE. Any metal from the precursor by itself grows at this compound face's rates, though it would soon cover the face, so such growth may be false. The precursor's carbon has no sink in the model's main runs, so any that stays shuts the face, and limits the growth by assumption. A lack of deposition by the precursor alone, or a window's upper end, is therefore no sign that it's stable. In the other limit, if its carbon can also become graphite with no barrier, which may be too easy, the precursor alone first goes on depositing at 500 °C in rev-vdW-DF2. Only bare C atoms and chains become graphite, so any other fragments can jam the face, and delay that by over 100 K.", "rev-vdW-DF2": 323.0, "r²SCAN+rVV10": 323.0, "optB88-vdW": 323.0, "RPBE": 323.0}, {"member": "Ti₅Si₃(0001)", "note": "Perhaps lower in rev-vdW-DF2, r²SCAN+rVV10, optB88-vdW and RPBE. Any metal from the precursor by itself grows at this compound face's rates, though it would soon cover the face, so such growth may be false. The precursor's carbon has no sink in the model's main runs, so any that stays shuts the face, and limits the growth by assumption. A lack of deposition by the precursor alone, or a window's upper end, is therefore no sign that it's stable. In the other limit, if its carbon can also become graphite with no barrier, which may be too easy, the precursor alone first goes on depositing at 300 °C in rev-vdW-DF2. Only bare C atoms and chains become graphite, so any other fragments can jam the face, and delay that by over 100 K.", "rev-vdW-DF2": 323.0, "r²SCAN+rVV10": 323.0, "optB88-vdW": 323.0, "RPBE": 323.0}], "agreement": {"margin": 25.0, "all methods but RPBE": {"on_each_member's_sign": {"agree": 4, "disagree": 0}, "on_each_pair's_order": {"agree": 3, "disagree": 0, "too_close_to_tell": 3}}, "all methods": {"on_each_member's_sign": {"agree": 4, "disagree": 0}, "on_each_pair's_order": {"agree": 3, "disagree": 0, "too_close_to_tell": 3}}, "r²SCAN+rVV10 against rev-vdW-DF2": {"on_each_member's_sign": {"agree": 4, "disagree": 0}, "on_each_pair's_order": {"agree": 3, "disagree": 0, "too_close_to_tell": 3}, "mean_difference": 12.5, "mean_absolute_difference_as_percent_of_the_mean_size": 3.7, "mean_absolute_difference_in_changes_between_members_as_percent_of_their_mean_size": null}, "optB88-vdW against rev-vdW-DF2": {"on_each_member's_sign": {"agree": 4, "disagree": 0}, "on_each_pair's_order": {"agree": 3, "disagree": 0, "too_close_to_tell": 3}, "mean_difference": 12.5, "mean_absolute_difference_as_percent_of_the_mean_size": 3.7, "mean_absolute_difference_in_changes_between_members_as_percent_of_their_mean_size": null}, "RPBE against rev-vdW-DF2": {"on_each_member's_sign": {"agree": 2, "disagree": 0}, "on_each_pair's_order": {"agree": 0, "disagree": 0, "too_close_to_tell": 1}, "mean_difference": 0.0, "mean_absolute_difference_as_percent_of_the_mean_size": 0.0, "mean_absolute_difference_in_changes_between_members_as_percent_of_their_mean_size": null}}}, {"quantity": "the lowest temperature at which the precursor by itself goes on depositing if its carbon can also become graphite with no barrier, in K", "methods_and_checks": ["Our own mean-field simulations of thermal ALD on one face of the film, every 25 °C from 50 to 650 °C, with rate constants from plane-wave DFT: rev-vdW-DF2's structures and vibrations, and each functional's single points. Doses are 10 Pa of the precursor for 2 s and 100 Pa of each co-reactant for 10 s. optB88-vdW is close kin to rev-vdW-DF2, and RPBE has no dispersion, which can give a molecule a false barrier to landing. The model has only the film's own surface and buries free carbon only where a quantity says so, so it can miss the decomposition that ends a real window. It assumes that by-products never return, so that an uphill cycle can run, that a dose of Si or B limits itself, and that just one layer of a compound film can react in a cycle, and mixes freely. It also assumes that H and a co-reactant's own species don't crowd the precursor's, though in DFT's layers they do. Many windows rest on that, so a note gives rev-vdW-DF2's value with shared crowding where it differs. Each cycle has its own list of steps, whose choice can change a carbon-bearing precursor's growth hundreds of times, and decide whether there is any. A full layer can jam, since a step's products need their whole size in it, which can give a false lack of growth. Growth can be very sensitive to those sizes: making one residue 7% smaller cut one cycle's a hundredfold, and giving fragments that differ only in H their own sizes, in place of one, moved some onsets by over 200 K, in several functionals alike. Growth counts as the film's where it's near its composition, the precursor doesn't go on depositing with its residues, and no one foreign solid stays favoured, with over one atom a nm² of its foreign elements on the face, through all the doses (in unlimited growth, the precursor's) of the last cycle, or of most of the last ones where they swing. One usually is after some dose, so a real film may be impure. Growth doesn't count as self-limited where a longer dose of the precursor, or of a co-reactant with Al or Zn, was found to raise the deposit steeply, to several layers. All four functionals put every checked deposition from a halide, a carbonyl or RuO4 too far uphill, by about half of its enthalpy's mean size, so a lack of growth, or etching, may be false even where they agree. This model missed our pass mark against published processes (70% of each outcome right, and temperatures within 50 K, better than guessing their median and 75% in order). So did an earlier version, whose cases guided its changes. It ran at its own doses, on flat faces, and is fitted to no case, but wasn't built blind to any. Growth counted, self-limited or not, at any temperature that the paper tried, unless one foreign solid stayed favoured. The figures are rev-vdW-DF2's. Its new cases are too few for a pass. Of 6 processes that grew the metal, it grew it in 3, but all of those are just old cases with one more dose. In 6 that grew an oxide or a nitride, it grew no metal, but nothing else either. For 7 precursors, its temperatures of decomposition were a mean 219 K from the published ones (42% of the absolute temperature; +162 K with its sign), or 120 K (23%; +40 K) if their carbon can become graphite, against 85 K for guessing their median. Many of the published ones are only upper bounds, and one is disputed. On the old cases, which are no test of the changes, it grew the metal in 19 of the 24 that did (RPBE in 4, and rev-vdW-DF2 in 2 if every adsorbate crowds every other), and wrongly in 3 of the 11 that didn't. It was off by 78 K (16%; +58 K) in 18 lowest reported temperatures of growth, against 47 K for guessing, and by 267 K (50%; +255 K) in 8 of decomposition, or 126 K (24%; +37 K) with graphite, against 86 K. Temperatures outside 50 to 650 °C count as those ends, and without graphite 9 of the 15 precursors didn't decompose below 650 °C. Most of the processes that grew the metal burn the ligands of Ru, Rh or Ir, and none confirms the model's growth from a chloride, or of a silicide or an aluminide. The model also missed our pass mark on published processes for Co, Cu, Ni, Pt, W and four nitrides, with no silicide or aluminide among them. They were listed beforehand, but the model was then changed after runs on closely related cycles, and a few weren't calculated. In rev-vdW-DF2 it grew the metal in 13 of 15 that did (7 if every adsorbate crowds every other, and 4 in RPBE), though two of those were only a Cu precursor's own decomposition. The count stayed at 13 until more of nitrogen's steps were added, which made it 14, but that came after these results had been seen, so the gain is no test. It grew the metal in just 2 of 12 more that had been set aside as poorer tests. It grew a conducting nitride in 2 of 10 that did, and only from 450 °C. Of 28 that gave an oxide, another nitride or nothing, it wrongly grew the conductor in 11 (4 with that crowding), and nothing in 14. With O₂ or O₃ as the only co-reactant, all 12 processes of Co, Cu, Ni and W really gave oxides, but it gave the metal in 7. It was off by a mean 122 K (23% of the absolute temperature; +89 K with its sign) in 11 lowest reported temperatures of growth, most of all on the nitrides, against 79 K for guessing their median. In 11 temperatures of decomposition, many only bounds and none on Cu or Ni, it was off by 264 K (51%; +264 K), or 135 K (26%; +84 K) with graphite, against 66 K. Those figures count as 650 °C the 2 that didn't grow below that, and the 7 that didn't decompose (1 with graphite)."], "members": [{"member": "C49-TiSi₂(021)", "note": "No temperature can be given in RPBE. With shared crowding, 798 K. Any metal from the precursor by itself grows at this compound face's rates, though it would soon cover the face, so such growth may be false. The precursor's carbon has no sink in the model's main runs, so any that stays shuts the face, and limits the growth by assumption. A lack of deposition by the precursor alone, or a window's upper end, is therefore no sign that it's stable. In the other limit, if its carbon can also become graphite with no barrier, which may be too easy, the precursor alone first goes on depositing at 175 °C in rev-vdW-DF2. Only bare C atoms and chains become graphite, so any other fragments can jam the face, and delay that by over 100 K.", "rev-vdW-DF2": 448.0, "r²SCAN+rVV10": 548.0, "optB88-vdW": 523.0}, {"member": "C54-TiSi₂(111)", "note": "No temperature can be given in RPBE. Any metal from the precursor by itself grows at this compound face's rates, though it would soon cover the face, so such growth may be false. The precursor's carbon has no sink in the model's main runs, so any that stays shuts the face, and limits the growth by assumption. A lack of deposition by the precursor alone, or a window's upper end, is therefore no sign that it's stable. In the other limit, if its carbon can also become graphite with no barrier, which may be too easy, the precursor alone first goes on depositing at 225 °C in rev-vdW-DF2. Only bare C atoms and chains become graphite, so any other fragments can jam the face, and delay that by over 100 K. Near or below the simulated amounts of N*, DFT's layers rebuild the face or react, so their saturation is unsure, and a real face may go on reacting.", "rev-vdW-DF2": 498.0, "r²SCAN+rVV10": 523.0, "optB88-vdW": 498.0}, {"member": "C54-TiSi₂(131)", "note": "No temperature can be given in RPBE. With shared crowding, 823 K. Any metal from the precursor by itself grows at this compound face's rates, though it would soon cover the face, so such growth may be false. The precursor's carbon has no sink in the model's main runs, so any that stays shuts the face, and limits the growth by assumption. A lack of deposition by the precursor alone, or a window's upper end, is therefore no sign that it's stable. In the other limit, if its carbon can also become graphite with no barrier, which may be too easy, the precursor alone first goes on depositing at 500 °C in rev-vdW-DF2. Only bare C atoms and chains become graphite, so any other fragments can jam the face, and delay that by over 100 K.", "rev-vdW-DF2": 773.0, "r²SCAN+rVV10": 773.0, "optB88-vdW": 823.0}, {"member": "Ti₅Si₃(0001)", "note": "With shared crowding, 598 K. Any metal from the precursor by itself grows at this compound face's rates, though it would soon cover the face, so such growth may be false. The precursor's carbon has no sink in the model's main runs, so any that stays shuts the face, and limits the growth by assumption. A lack of deposition by the precursor alone, or a window's upper end, is therefore no sign that it's stable. In the other limit, if its carbon can also become graphite with no barrier, which may be too easy, the precursor alone first goes on depositing at 300 °C in rev-vdW-DF2. Only bare C atoms and chains become graphite, so any other fragments can jam the face, and delay that by over 100 K.", "rev-vdW-DF2": 573.0, "r²SCAN+rVV10": 623.0, "optB88-vdW": 598.0, "RPBE": 673.0}], "agreement": {"margin": 25.0, "all methods but RPBE": {"on_each_member's_sign": {"agree": 4, "disagree": 0}, "on_each_pair's_order": {"agree": 5, "disagree": 0, "too_close_to_tell": 1}}, "all methods": {"on_each_member's_sign": {"agree": 4, "disagree": 0}, "on_each_pair's_order": {"agree": 5, "disagree": 0, "too_close_to_tell": 1}}, "r²SCAN+rVV10 against rev-vdW-DF2": {"on_each_member's_sign": {"agree": 4, "disagree": 0}, "on_each_pair's_order": {"agree": 5, "disagree": 0, "too_close_to_tell": 1}, "mean_difference": 43.8, "mean_absolute_difference_as_percent_of_the_mean_size": 7.6, "mean_absolute_difference_in_changes_between_members_as_percent_of_their_mean_size": 31.0}, "optB88-vdW against rev-vdW-DF2": {"on_each_member's_sign": {"agree": 4, "disagree": 0}, "on_each_pair's_order": {"agree": 5, "disagree": 0, "too_close_to_tell": 1}, "mean_difference": 37.5, "mean_absolute_difference_as_percent_of_the_mean_size": 6.5, "mean_absolute_difference_in_changes_between_members_as_percent_of_their_mean_size": 23.8}}}, {"quantity": "the width of the film's window of self-limited growth up to 400 °C, in K (25 for each temperature in it)", "methods_and_checks": ["Our own mean-field simulations of thermal ALD on one face of the film, every 25 °C from 50 to 650 °C, with rate constants from plane-wave DFT: rev-vdW-DF2's structures and vibrations, and each functional's single points. Doses are 10 Pa of the precursor for 2 s and 100 Pa of each co-reactant for 10 s. optB88-vdW is close kin to rev-vdW-DF2, and RPBE has no dispersion, which can give a molecule a false barrier to landing. The model has only the film's own surface and buries free carbon only where a quantity says so, so it can miss the decomposition that ends a real window. It assumes that by-products never return, so that an uphill cycle can run, that a dose of Si or B limits itself, and that just one layer of a compound film can react in a cycle, and mixes freely. It also assumes that H and a co-reactant's own species don't crowd the precursor's, though in DFT's layers they do. Many windows rest on that, so a note gives rev-vdW-DF2's value with shared crowding where it differs. Each cycle has its own list of steps, whose choice can change a carbon-bearing precursor's growth hundreds of times, and decide whether there is any. A full layer can jam, since a step's products need their whole size in it, which can give a false lack of growth. Growth can be very sensitive to those sizes: making one residue 7% smaller cut one cycle's a hundredfold, and giving fragments that differ only in H their own sizes, in place of one, moved some onsets by over 200 K, in several functionals alike. Growth counts as the film's where it's near its composition, the precursor doesn't go on depositing with its residues, and no one foreign solid stays favoured, with over one atom a nm² of its foreign elements on the face, through all the doses (in unlimited growth, the precursor's) of the last cycle, or of most of the last ones where they swing. One usually is after some dose, so a real film may be impure. Growth doesn't count as self-limited where a longer dose of the precursor, or of a co-reactant with Al or Zn, was found to raise the deposit steeply, to several layers. All four functionals put every checked deposition from a halide, a carbonyl or RuO4 too far uphill, by about half of its enthalpy's mean size, so a lack of growth, or etching, may be false even where they agree. This model missed our pass mark against published processes (70% of each outcome right, and temperatures within 50 K, better than guessing their median and 75% in order). So did an earlier version, whose cases guided its changes. It ran at its own doses, on flat faces, and is fitted to no case, but wasn't built blind to any. Growth counted, self-limited or not, at any temperature that the paper tried, unless one foreign solid stayed favoured. The figures are rev-vdW-DF2's. Its new cases are too few for a pass. Of 6 processes that grew the metal, it grew it in 3, but all of those are just old cases with one more dose. In 6 that grew an oxide or a nitride, it grew no metal, but nothing else either. For 7 precursors, its temperatures of decomposition were a mean 219 K from the published ones (42% of the absolute temperature; +162 K with its sign), or 120 K (23%; +40 K) if their carbon can become graphite, against 85 K for guessing their median. Many of the published ones are only upper bounds, and one is disputed. On the old cases, which are no test of the changes, it grew the metal in 19 of the 24 that did (RPBE in 4, and rev-vdW-DF2 in 2 if every adsorbate crowds every other), and wrongly in 3 of the 11 that didn't. It was off by 78 K (16%; +58 K) in 18 lowest reported temperatures of growth, against 47 K for guessing, and by 267 K (50%; +255 K) in 8 of decomposition, or 126 K (24%; +37 K) with graphite, against 86 K. Temperatures outside 50 to 650 °C count as those ends, and without graphite 9 of the 15 precursors didn't decompose below 650 °C. Most of the processes that grew the metal burn the ligands of Ru, Rh or Ir, and none confirms the model's growth from a chloride, or of a silicide or an aluminide. The model also missed our pass mark on published processes for Co, Cu, Ni, Pt, W and four nitrides, with no silicide or aluminide among them. They were listed beforehand, but the model was then changed after runs on closely related cycles, and a few weren't calculated. In rev-vdW-DF2 it grew the metal in 13 of 15 that did (7 if every adsorbate crowds every other, and 4 in RPBE), though two of those were only a Cu precursor's own decomposition. The count stayed at 13 until more of nitrogen's steps were added, which made it 14, but that came after these results had been seen, so the gain is no test. It grew the metal in just 2 of 12 more that had been set aside as poorer tests. It grew a conducting nitride in 2 of 10 that did, and only from 450 °C. Of 28 that gave an oxide, another nitride or nothing, it wrongly grew the conductor in 11 (4 with that crowding), and nothing in 14. With O₂ or O₃ as the only co-reactant, all 12 processes of Co, Cu, Ni and W really gave oxides, but it gave the metal in 7. It was off by a mean 122 K (23% of the absolute temperature; +89 K with its sign) in 11 lowest reported temperatures of growth, most of all on the nitrides, against 79 K for guessing their median. In 11 temperatures of decomposition, many only bounds and none on Cu or Ni, it was off by 264 K (51%; +264 K), or 135 K (26%; +84 K) with graphite, against 66 K. Those figures count as 650 °C the 2 that didn't grow below that, and the 7 that didn't decompose (1 with graphite)."], "members": [{"member": "C49-TiSi₂(021)", "note": "Any metal from the precursor by itself grows at this compound face's rates, though it would soon cover the face, so such growth may be false. The precursor's carbon has no sink in the model's main runs, so any that stays shuts the face, and limits the growth by assumption. A lack of deposition by the precursor alone, or a window's upper end, is therefore no sign that it's stable. In the other limit, if its carbon can also become graphite with no barrier, which may be too easy, the precursor alone first goes on depositing at 175 °C in rev-vdW-DF2. Only bare C atoms and chains become graphite, so any other fragments can jam the face, and delay that by over 100 K.", "rev-vdW-DF2": 0.0, "r²SCAN+rVV10": 0.0, "optB88-vdW": 0.0, "RPBE": 0.0}, {"member": "C54-TiSi₂(111)", "note": "Any metal from the precursor by itself grows at this compound face's rates, though it would soon cover the face, so such growth may be false. The precursor's carbon has no sink in the model's main runs, so any that stays shuts the face, and limits the growth by assumption. A lack of deposition by the precursor alone, or a window's upper end, is therefore no sign that it's stable. In the other limit, if its carbon can also become graphite with no barrier, which may be too easy, the precursor alone first goes on depositing at 225 °C in rev-vdW-DF2. Only bare C atoms and chains become graphite, so any other fragments can jam the face, and delay that by over 100 K. Up to 400 °C the film is etched as TiCl4 in only some functionals (250 to 275 °C in optB88-vdW), so that may be their error. Near or below the simulated amounts of N* and Si*, DFT's layers rebuild the face or react, so their saturation is unsure, and a real face may go on reacting.", "rev-vdW-DF2": 0.0, "r²SCAN+rVV10": 0.0, "optB88-vdW": 0.0, "RPBE": 0.0}, {"member": "C54-TiSi₂(131)", "note": "Any metal from the precursor by itself grows at this compound face's rates, though it would soon cover the face, so such growth may be false. The precursor's carbon has no sink in the model's main runs, so any that stays shuts the face, and limits the growth by assumption. A lack of deposition by the precursor alone, or a window's upper end, is therefore no sign that it's stable. In the other limit, if its carbon can also become graphite with no barrier, which may be too easy, the precursor alone first goes on depositing at 500 °C in rev-vdW-DF2. Only bare C atoms and chains become graphite, so any other fragments can jam the face, and delay that by over 100 K. ", "rev-vdW-DF2": 0.0, "r²SCAN+rVV10": 0.0, "optB88-vdW": 0.0, "RPBE": 0.0}, {"member": "Ti₅Si₃(0001)", "note": "With shared crowding, 25 K. Any metal from the precursor by itself grows at this compound face's rates, though it would soon cover the face, so such growth may be false. The precursor's carbon has no sink in the model's main runs, so any that stays shuts the face, and limits the growth by assumption. A lack of deposition by the precursor alone, or a window's upper end, is therefore no sign that it's stable. In the other limit, if its carbon can also become graphite with no barrier, which may be too easy, the precursor alone first goes on depositing at 300 °C in rev-vdW-DF2. Only bare C atoms and chains become graphite, so any other fragments can jam the face, and delay that by over 100 K. In rev-vdW-DF2 at 350 to 400 °C a dose converts or removes nearly all of the main solid in the one layer within reach, so with a deeper reach it might go on.", "rev-vdW-DF2": 0.0, "r²SCAN+rVV10": 0.0, "optB88-vdW": 0.0, "RPBE": 0.0}], "agreement": {"margin": 25.0, "all methods but RPBE": {"on_each_member's_sign": {"agree": 0, "disagree": 0, "too_close_to_tell": 4}, "on_each_pair's_order": {"agree": 0, "disagree": 0, "too_close_to_tell": 6}}, "all methods": {"on_each_member's_sign": {"agree": 0, "disagree": 0, "too_close_to_tell": 4}, "on_each_pair's_order": {"agree": 0, "disagree": 0, "too_close_to_tell": 6}}, "r²SCAN+rVV10 against rev-vdW-DF2": {"on_each_member's_sign": {"agree": 0, "disagree": 0, "too_close_to_tell": 4}, "on_each_pair's_order": {"agree": 0, "disagree": 0, "too_close_to_tell": 6}, "mean_difference": 0.0, "mean_absolute_difference_as_percent_of_the_mean_size": null, "mean_absolute_difference_in_changes_between_members_as_percent_of_their_mean_size": null}, "optB88-vdW against rev-vdW-DF2": {"on_each_member's_sign": {"agree": 0, "disagree": 0, "too_close_to_tell": 4}, "on_each_pair's_order": {"agree": 0, "disagree": 0, "too_close_to_tell": 6}, "mean_difference": 0.0, "mean_absolute_difference_as_percent_of_the_mean_size": null, "mean_absolute_difference_in_changes_between_members_as_percent_of_their_mean_size": null}, "RPBE against rev-vdW-DF2": {"on_each_member's_sign": {"agree": 0, "disagree": 0, "too_close_to_tell": 4}, "on_each_pair's_order": {"agree": 0, "disagree": 0, "too_close_to_tell": 6}, "mean_difference": 0.0, "mean_absolute_difference_as_percent_of_the_mean_size": null, "mean_absolute_difference_in_changes_between_members_as_percent_of_their_mean_size": null}}}]}